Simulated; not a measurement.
{"title": "Ordered monolayers of R–PO(OH)₂ (R = 1H,1H,2H,2H-perfluorodecyl) on bare Ta(110)", "method": "Plane-wave PAW DFT in VASP 6.6.1, at 0 K with no vibrations. rev-vdW-DF2 relaxed the structures, and r²SCAN+rVV10, optB88-vdW and BEEF-vdW are single points on those. The three vdW-DFs use VASP's recommended PAW datasets at 500 eV, and r²SCAN+rVV10 harder ones at 600 eV. The single points have real-space projectors, a dipole correction and on a metal a finer mesh of k-points than the relaxations. Smearing is Gaussian, of 0.15 eV on a metal and otherwise 0.03, and energies are extrapolated to none. At each density, rigid molecules with extended chains were packed from random starts, the learned potential PET-MAD-S with D3 relaxed and varied the best of those, and DFT relaxed the lowest few. The free molecule is the lowest of up to four conformers, with its chain extended.", "known_errors": "This kind of calculation missed our marks against measured monolayers, each of which was compared at its measured density, or else at the one with the lowest energy per molecule. For 33 layers the change of work function was off by 0.5 to 0.6 eV (69 to 87%, by the functional), mostly too negative, which is about as poor as guessing one value. Only 8 of those were measured from a clean face, and there rev-vdW-DF2 was off by 0.4 eV (56%). The tilts of 22 were off by 23° (109%), mostly too large. The thicknesses of 13 were off by 18%, and the densities of 18 by 19%, both mostly too small. The energies are unchecked. A second, harder search of 55 random layers found a packing over 0.1 eV lower for 3 of them, by up to 0.3 eV (16%). It moved their changes of work function, which depend strongly on the packing, by about 0.14 eV (12%) on average, and by up to 1.6 eV. Finer k-points moved 16 layers' energies by at most 0.02 eV (0.3% on average). The layer is a perfect crystal with at most three molecules in its cell, on a flat face. So small a cell can space the heads unevenly, which overstates a layer's crowding. A real layer has disordered chains, domains and pinholes, and may rebuild the face, as thiolates do on Cu, Ag and Au by binding adatoms. The search started from the stated form of the head, with acidic protons free to move, so another form may be lower. No barrier to forming the layer, or to its falling apart, was calculated. The energies leave out the entropy that a gas loses on binding, and any solvent, so they don't by themselves say which density forms. ", "face": {"name": "bare Ta(110)", "made": "The slab was cut from the bulk crystal, with 4 atomic layers. The lowest 2 are held at the bulk's places. It keeps the lattice constants of r²SCAN+rVV10, and was relaxed again in each layer's own cell."}, "molecule": {"formula": "C₁₀H₆F₁₇O₃P", "smiles": "OP(=O)(O)CCC(F)(F)C(F)(F)C(F)(F)C(F)(F)C(F)(F)C(F)(F)C(F)(F)C(F)(F)F", "R": "1H,1H,2H,2H-perfluorodecyl"}, "equation": "R–PO(OH)₂ → RPO₃* + H₂", "notation": "* marks what is on the face, and a negative energy is downhill from the clean face and the gas. A tilt is from the face's normal, and the thickness runs from the clean face's highest atom to each molecule's highest, both other than H, and is averaged over the cell's molecules. The change of work function is that of the vacuum level over the face, against that under the slab.", "layers": [{"molecules_per_nm²": 3.72, "area_per_molecule_Å²": 26.8, "molecules_in_the_cell": 2, "k_points": "4×8", "energy_of_the_equation_per_molecule_eV": {"rev-vdW-DF2": -4.63, "r²SCAN+rVV10": -5.21, "optB88-vdW": -5.22, "BEEF-vdW": -4.45}, "energy_per_area_in_rev-vdW-DF2_eV_per_nm²": -17.3, "change_of_work_function_eV": {"rev-vdW-DF2": -1.0, "r²SCAN+rVV10": -1.19, "optB88-vdW": -0.94, "BEEF-vdW": -0.88}, "work_function_of_the_clean_slab_eV": {"rev-vdW-DF2": 5.06, "r²SCAN+rVV10": 5.01, "optB88-vdW": 4.99, "BEEF-vdW": 5.01}, "tilt_of_each_tail_degrees": [11, 3], "thickness_Å": 16.0, "gauche_bonds_within_the_cell's_tails": 2, "each_molecule's_bonds_to_the_face_Å": ["O–Ta 2.16, O–Ta 2.21, O–Ta 2.23, O–Ta 2.29, O–Ta 2.33", "O–Ta 2.20, O–Ta 2.20, O–Ta 2.24, O–Ta 2.32, O–Ta 2.32"], "packings_relaxed_with_the_potential": 80, "DFT's_other_packings_above_it_eV_per_molecule": [0.13, 0.2]}, {"molecules_per_nm²": 3.26, "area_per_molecule_Å²": 30.7, "molecules_in_the_cell": 1, "k_points": "8×8", "energy_of_the_equation_per_molecule_eV": {"rev-vdW-DF2": -4.78, "r²SCAN+rVV10": -5.35, "optB88-vdW": -5.38, "BEEF-vdW": -4.64}, "energy_per_area_in_rev-vdW-DF2_eV_per_nm²": -15.6, "change_of_work_function_eV": {"rev-vdW-DF2": -0.88, "r²SCAN+rVV10": -1.07, "optB88-vdW": -0.83, "BEEF-vdW": -0.76}, "work_function_of_the_clean_slab_eV": {"rev-vdW-DF2": 4.95, "r²SCAN+rVV10": 4.99, "optB88-vdW": 4.97, "BEEF-vdW": 4.99}, "tilt_of_each_tail_degrees": [35], "thickness_Å": 14.4, "gauche_bonds_within_the_cell's_tails": 0, "each_molecule's_bonds_to_the_face_Å": ["O–Ta 2.13, O–Ta 2.21, O–Ta 2.23, O–Ta 2.34, O–Ta 2.37"], "packings_relaxed_with_the_potential": 80, "DFT's_other_packings_above_it_eV_per_molecule": [0.08, 0.19]}, {"molecules_per_nm²": 2.61, "area_per_molecule_Å²": 38.4, "molecules_in_the_cell": 1, "k_points": "6×8", "energy_of_the_equation_per_molecule_eV": {"rev-vdW-DF2": -4.51, "r²SCAN+rVV10": -5.02, "optB88-vdW": -5.06, "BEEF-vdW": -4.33}, "energy_per_area_in_rev-vdW-DF2_eV_per_nm²": -11.7, "change_of_work_function_eV": {"rev-vdW-DF2": -1.4, "r²SCAN+rVV10": -1.57, "optB88-vdW": -1.36, "BEEF-vdW": -1.31}, "work_function_of_the_clean_slab_eV": {"rev-vdW-DF2": 5.06, "r²SCAN+rVV10": 5.02, "optB88-vdW": 4.99, "BEEF-vdW": 5.01}, "tilt_of_each_tail_degrees": [51], "thickness_Å": 12.3, "gauche_bonds_within_the_cell's_tails": 0, "each_molecule's_bonds_to_the_face_Å": ["O–Ta 2.18, O–Ta 2.21, O–Ta 2.22, O–Ta 2.27, O–Ta 2.36"], "packings_relaxed_with_the_potential": 78, "DFT's_other_packings_above_it_eV_per_molecule": [0.12, 0.14]}], "between_the_densities": {"molecules_per_nm²_with_the_lowest_energy_per_molecule": {"rev-vdW-DF2": 3.26, "r²SCAN+rVV10": 3.26, "optB88-vdW": 3.26, "BEEF-vdW": 3.26}, "one_density_is_within_0.05_eV_of_the_lowest_in_every_method": true, "energy_of_each_added_molecule_eV": {"from 2.61 to 3.26 per nm²": {"rev-vdW-DF2": -5.9, "r²SCAN+rVV10": -6.7, "optB88-vdW": -6.7, "BEEF-vdW": -5.9}, "from 3.26 to 3.72 per nm²": {"rev-vdW-DF2": -3.6, "r²SCAN+rVV10": -4.3, "optB88-vdW": -4.1, "BEEF-vdW": -3.1}}, "note": "An added molecule's energy is a small difference between two layers, which magnifies their errors several times."}, "structure_of_one_layer": {"molecules_per_nm²": 3.26, "cell_Å": [[5.705, 0.0, 0.0], [-1.902, 5.379, 0.0], [0.0, 0.0, 42.0]], "atoms_Å": ["Ta 0.95 1.34 1.00 held", "Ta 1.90 2.69 3.33 held", "Ta 2.86 4.03 5.64", "Ta 0.07 0.01 7.89", "Ta 0.00 4.03 1.00 held", "Ta 2.85 0.00 3.33 held", "Ta 3.80 1.34 5.59", "Ta -1.08 2.49 8.07", "Ta 3.80 1.34 1.00 held", "Ta -0.95 2.69 3.33 held", "Ta 0.01 4.04 5.72", "Ta 2.96 0.16 7.98", "Ta 2.85 4.03 1.00 held", "Ta 0.00 0.00 3.33 held", "Ta 0.95 1.35 5.65", "Ta 1.90 2.76 7.90", "O 1.49 3.98 9.72", "P 0.07 4.12 10.38", "O -0.80 2.88 10.14", "O -0.54 5.39 9.68", "C 0.19 4.45 12.13", "C 0.98 5.73 12.49", "C 0.56 6.15 13.88", "F 0.71 5.09 14.75", "F -0.79 6.46 13.87", "C 1.29 7.40 14.48", "F 2.63 7.27 14.27", "F 0.86 8.50 13.76", "C 1.05 7.63 16.01", "F 1.53 6.54 16.66", "F -0.30 7.73 16.22", "C 1.74 8.88 16.65", "F 1.51 9.99 15.90", "F 3.08 8.65 16.68", "C 1.24 9.14 18.13", "F 1.01 7.95 18.75", "F 0.07 9.83 18.07", "C 2.27 9.95 18.99", "F 3.29 9.12 19.35", "F 2.78 10.97 18.23", "C 1.65 10.57 20.29", "F 0.80 9.66 20.87", "F 0.94 11.67 19.95", "C 2.70 10.99 21.37", "F 2.08 11.74 22.31", "F 3.69 11.72 20.80", "F 3.24 9.91 21.97", "H 0.61 3.57 12.63", "H -0.86 4.54 12.47", "H 0.76 6.56 11.79", "H 2.06 5.55 12.46"]}, "run_times": ["rev-vdW-DF2 relaxation of a molecule in VASP, with the learned potential PET-MAD-S choosing the steps, 3 runs (37 atoms): 749 to 2,086 s each on 32 vCPUs (AMD EPYC).", "single points of a molecule in VASP, in rev-vdW-DF2, optB88-vdW, BEEF-vdW (37 atoms): 1,159 s on 32 vCPUs (AMD EPYC).", "single points of a molecule in VASP, in r²SCAN+rVV10 (37 atoms): 684 s on 32 vCPUs (AMD EPYC).", "rev-vdW-DF2 relaxation of a molecule in VASP, with the learned potential PET-MAD-S choosing the steps (2 atoms): 160 s on 8 vCPUs (AMD EPYC).", "single points of a molecule in VASP, in rev-vdW-DF2, optB88-vdW, BEEF-vdW (2 atoms): 206 s on 8 vCPUs (AMD EPYC).", "single points of a molecule in VASP, in r²SCAN+rVV10 (2 atoms): 183 s on 8 vCPUs (AMD EPYC).", "search over packings with the learned potential PET-MAD-S and D3 (98 atoms): 624 s on 32 vCPUs (AMD EPYC).", "rev-vdW-DF2 relaxation in VASP, with the learned potential PET-MAD-S choosing the steps, 9 runs (51 to 98 atoms): 1,082 to 11,219 s each on 32 vCPUs (AMD EPYC, Intel Xeon).", "rev-vdW-DF2 relaxation in VASP, with the learned potential PET-MAD-S choosing the steps, 7 runs (16 to 28 atoms): 781 to 1,841 s each on 16 vCPUs (AMD EPYC, Intel Xeon).", "single points in VASP, in rev-vdW-DF2, optB88-vdW, BEEF-vdW, 4 runs (51 to 98 atoms): 1,465 to 5,353 s each on 32 vCPUs (AMD EPYC).", "single points in VASP, in r²SCAN+rVV10, 6 runs (16 to 98 atoms): 2,613 to 9,631 s each on 32 vCPUs (AMD EPYC).", "single points in VASP, in rev-vdW-DF2, with spin, 3 runs (51 to 98 atoms): 1,022 to 2,093 s each on 32 vCPUs (AMD EPYC).", "single points in VASP, in rev-vdW-DF2, optB88-vdW, BEEF-vdW, 4 runs (16 to 28 atoms): 1,907 to 4,039 s each on 16 vCPUs (AMD EPYC, Intel Xeon).", "search over packings with the learned potential PET-MAD-S and D3, 2 runs (51 to 55 atoms): 255 to 282 s each on 16 vCPUs (AMD EPYC)."]}